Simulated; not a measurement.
{"property": "ideal tensile strength", "host": "InP", "host_structure": "zinc-blende", "load": "tension along [1 1 1]", "guest": "Y on 1 of 8 In sites", "cell": "In7YP8", "series": ["The ideal strength of zinc-blende InP in tension along [1 1 1], with a guest on 1 of 8 In sites", "The ideal strength of zinc-blende InP in tension along [1 1 1], by its share of Y on In sites"], "definition": "The crystal is stretched along [1 1 1], which is z, with its atoms and the other five stresses relaxed. The x axis is along [1 -1 0]. The guests form an ordered, neutral superlattice, whether or not so much would dissolve. Its planes of guests can set the peak, so a random solution's strength may be quite different. The ideal strength is the first peak of the true stress against the engineering strain, along a path that keeps the cell's periodicity and the symmetry that the load leaves. It is an upper bound for a crystal with no defects, and real ones usually fail far below it.", "method": "r²SCAN, PBEsol and RPBE each relaxed the crystal and followed its own path, in VASP 6.6.1 (a patched build), in a cell of 16 atoms with 216 k-points and Gaussian smearing of 0.1 eV. All values are from plane waves to 600 eV and the PAW datasets In_d_GW, Y_sv and P_h. Stresses were corrected for the basis's Pulay stress. An optimiser of ours relaxed whatever the load's symmetry leaves free, until what was left should change the stress by about 1% or 0.02 GPa, though a point, even the peak, can be some 6% high where the crystal is about to give way. The highest point was then nudged, within that symmetry, and relaxed again more tightly. A fall of under 2% or 0.1 GPa isn't counted as a peak. The peak is the highest calculated point, so its strain can be off by half a step, and its stress can be about 2% low. HSE06 is a single point at r²SCAN's peak, on 8 k-points. Its stress is the slope of its energy along that path, with r²SCAN's change to the finer mesh added, so it only estimates its own peak. The runs had no spin, and at the highest stress a start from parallel moments found no lower state. With no load, the cell was also relaxed from a shake, which found nothing over 0.015 eV lower. It was then relaxed with each unlike bond of the guest pulled open by 1 Å, which found nothing over 0.01 eV lower. The pure host's path, on its own usual k-mesh, was tested near its highest stress, and further back if it was unstable there. The test took the phonons by finite displacements (Phonopy), at the 16 wavevectors of a supercell of 32 atoms with 54 k-points, and long waves in every direction from the elastic constants under that stress. It misses instabilities at other wavevectors, and any that has healed by that strain. Wavevectors are in the conventional cell's reciprocal vectors. Gaps are those on the k-mesh. There is no spin–orbit coupling, zero-point motion or temperature.", "known_errors": "Values of this sort haven't been checked against measurements. In a sample of cases, a finer k-mesh with less smearing moved most peaks by under 1%, but several metals' by up to 7%. Where a curve pauses, the mesh can also decide whether that pause counts as the first peak, and so change the value severalfold. Single points in a second code, our DFT code, on the same structures gave most peak stresses within 2%, and all over 1 GPa within 6%. Where PBEsol's peak was estimated in the same way as HSE06's, as a test, it missed that functional's own by 1% at the median, but by over 10% in a few cases. ", "peak_stress_GPa": {"r2SCAN": 10.7, "PBEsol": 10.7, "RPBE": 8.04, "HSE06": 10.7}, "agreement": "The methods span 2.66 GPa, or 27% of their mean size.", "strain_at_the_peak_percent": {"r2SCAN": 15.8, "PBEsol": 16.0, "RPBE": 13.9}, "how_the_path_ends": {"r2SCAN, PBEsol and RPBE": "The stress passes through a smooth peak."}, "earlier_instability": "Whether a distortion that the path forbids sets in earlier wasn't tested. In r²SCAN, in the pure host, no tested phonon or long wave is clearly unstable at a strain of 15.0%, where the stress is 99% of its highest.", "pure_host_peak_stress_on_the_same_k_points_GPa": {"r2SCAN": 12.6, "PBEsol": 12.5, "RPBE": 9.3}, "change_from_the_pure_host_percent": {"r2SCAN": -15.0, "PBEsol": -14.8, "RPBE": -13.5}, "agreement_on_the_change": "The methods agree on the sign. They span 1.5 percentage points, or 10% of their mean size.", "unstrained_crystal": {"space_group": "F-43m (216)", "conventional_cell_to_which_the_indices_refer_as_a_mean_over_the_supercell": {"r2SCAN": {"a_ang": 5.962}, "PBEsol": {"a_ang": 5.931}, "RPBE": {"a_ang": 6.068}}, "volume_that_the_guest_adds_good_to_about_1_r2SCAN_ang3": 11.9, "structure_r2SCAN": {"cell_ang": [[-4.216, -2.434, 6.885], [4.216, -2.434, 6.885], [0.0, 4.868, 6.885]], "atoms_ang": ["P 0.000 0.000 2.667", "In 0.000 2.428 3.447", "P 0.000 2.354 5.996", "In 2.103 -1.214 3.447", "P 2.039 -1.177 5.996", "In 2.103 1.214 6.881", "P 2.110 1.218 9.466", "In -2.103 -1.214 3.447", "P -2.039 -1.177 5.996", "In -2.103 1.214 6.881", "P -2.110 1.218 9.466", "In 0.000 -2.428 6.881", "P 0.000 -2.437 9.466", "In 0.000 0.000 10.327", "P 0.000 0.000 12.912", "Y 0.000 0.000 0.000"]}}, "path_r2SCAN": {"columns": ["strain_percent", "stress_GPa", "energy_meV_per_atom", "volume_change_percent", "strain_along_x_percent", "strain_along_y_percent", "the_In–P_bond_that_stretches_most_ang", "gap_eV"], "rows": ["0.0 | 0.0 | 0.0 | 0.0 | 0.0 | 0.0 | 2.585 | 1.17", "1.0 | 0.89 | 0.7 | 0.4 | -0.3 | -0.3 | 2.599 | 1.11", "2.5 | 2.25 | 4.6 | 1.2 | -0.7 | -0.7 | 2.622 | 1.01", "5.0 | 4.5 | 18.3 | 2.4 | -1.3 | -1.3 | 2.668 | 0.82", "7.5 | 6.63 | 40.7 | 3.7 | -1.8 | -1.8 | 2.723 | 0.6", "10.0 | 8.52 | 70.9 | 5.2 | -2.2 | -2.2 | 2.788 | 0.38", "12.5 | 10.0 | 107.5 | 6.8 | -2.6 | -2.6 | 2.87 | 0.2", "15.0 | 10.7 | 148.1 | 8.7 | -2.8 | -2.8 | 3.007 | 0.12", "15.8 | 10.7 | 160.6 | 9.4 | -2.8 | -2.8 | 3.059 | 0.12", "16.2 | 10.7 | 168.9 | 9.8 | -2.8 | -2.8 | 3.096 | 0.13", "16.9 | 10.5 | 179.4 | 10.3 | -2.8 | -2.8 | 3.144 | 0.16", "17.5 | 10.2 | 189.3 | 11.0 | -2.8 | -2.8 | 3.225 | 0.2"]}, "path_PBEsol_strain_percent_and_stress_GPa": "0.0 0.0; 1.0 0.82; 2.5 2.09; 5.0 4.2; 7.5 6.25; 10.0 8.09; 12.5 9.62; 15.0 10.6; 16.0 10.7; 17.5 10.5; 20.0 7.7", "path_RPBE_strain_percent_and_stress_GPa": "0.0 0.0; 1.0 0.78; 2.5 1.96; 5.0 3.84; 7.5 5.56; 10.0 6.97; 12.5 7.92; 13.9 8.04; 15.0 7.97; 15.6 7.83; 16.2 7.59; 17.5 6.67", "at_the_highest_stress_r2SCAN": {"space_group": "R3m (160)", "stresses_xx_yy_zz_yz_xz_xy_GPa_tension_positive": [0.01, 0.01, 10.7, 0.0, 0.0, 0.0], "bonds_in_the_cell_with_their_lengths_unstrained_and_here_ang": ["3 In–P: 2.59 to 3.06", "1 In–P: 2.58 to 2.95", "3 In–P: 2.55 to 2.81", "1 Y–P: 2.67 to 2.87", "3 Y–P: 2.67 to 2.71", "6 In–P: 2.55 to 2.58", "3 In–P: 2.55 to 2.55", "6 In–P: 2.59 to 2.59", "3 In–P: 2.58 to 2.58", "3 In–P: 2.59 to 2.58"], "structure": {"cell_ang": [[-4.098, -2.366, 7.969], [4.098, -2.366, 7.969], [0.0, 4.732, 7.969]], "atoms_ang": ["P 0.000 0.000 3.189", "In 0.000 2.390 4.074", "P 0.000 2.407 6.883", "In 2.070 -1.195 4.074", "P 2.084 -1.203 6.883", "In 2.041 1.178 7.873", "P 2.067 1.194 10.932", "In -2.070 -1.195 4.074", "P -2.084 -1.203 6.883", "In -2.041 1.178 7.873", "P -2.067 1.194 10.932", "In 0.000 -2.356 7.873", "P 0.000 -2.387 10.932", "In 0.000 0.000 11.898", "P 0.000 0.000 14.848", "Y 0.000 0.000 0.315"]}}, "gaps_there_on_HSE06's_mesh_eV": {"HSE06": 0.42, "r2SCAN": 0.11}, "run_times": ["r²SCAN relaxation of the crystal, in VASP, 2 runs (2 atoms): 41 to 186 s each on 16 vCPUs (AMD EPYC, Intel Xeon).", "r²SCAN relaxations of the crystal with its guest, in VASP (16 atoms): 1,407 s on 32 vCPUs (AMD EPYC).", "r²SCAN relaxation of the crystal, in VASP (16 atoms): 2,889 s on 32 vCPUs (AMD EPYC).", "r²SCAN relaxations along the path, in VASP, 6 runs (16 atoms): 1,244 to 2,292 s each on 32 vCPUs (AMD EPYC, Intel Xeon).", "r²SCAN relaxations along the path, in VASP, 3 runs (2 atoms): 285 to 1,299 s each on 16 vCPUs (AMD EPYC).", "r²SCAN phonons and stiffness of the unstrained crystal, in VASP (32 atoms): 2,566 s on 32 vCPUs (AMD EPYC).", "r²SCAN phonons and stiffness of the strained crystal, in VASP (32 atoms): 4,723 s on 32 vCPUs (AMD EPYC).", "r²SCAN single point at the peak, and a trial of moments, in VASP (16 atoms): 1,499 s on 32 vCPUs (AMD EPYC).", "HSE06 single point at the peak, in VASP (16 atoms): 1,765 s on 32 vCPUs (AMD EPYC).", "r²SCAN single point at the peak, in VASP (16 atoms): 111 s on 32 vCPUs (AMD EPYC).", "PBEsol relaxation of the crystal, in VASP (16 atoms): 261 s on 32 vCPUs (Intel Xeon).", "PBEsol relaxations along the path, in VASP, 3 runs (16 atoms): 573 to 1,317 s each on 32 vCPUs (AMD EPYC, Intel Xeon).", "PBEsol relaxation of the crystal, in VASP (2 atoms): 33 s on 16 vCPUs (AMD EPYC).", "PBEsol relaxations along the path, in VASP (2 atoms): 421 s on 16 vCPUs (AMD EPYC).", "RPBE relaxation of the crystal, in VASP (16 atoms): 215 s on 32 vCPUs (Intel Xeon).", "RPBE relaxations along the path, in VASP, 2 runs (16 atoms): 1,351 to 1,490 s each on 32 vCPUs (AMD EPYC).", "RPBE relaxation of the crystal, in VASP (2 atoms): 25 s on 16 vCPUs (Intel Xeon).", "RPBE relaxations along the path, in VASP (2 atoms): 306 s on 16 vCPUs (AMD EPYC)."]}